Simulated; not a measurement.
{"material": "P6₃/mmc La(0001) on P2/c YTaO₄(001)", "family": "metals on semiconductors and insulators", "design": {"substrate": "YTaO4", "film": "La", "fit": 1}, "method": "One abrupt interface between two stoichiometric slabs in vacuum, at 0 K, with the film strained to the substrate. Indices are on the axes of each space group's standard setting. Each crystal was relaxed beforehand in r²SCAN+rVV10 in VASP. The learned potential PET-MAD ranked its faces and endings, and with D3 chose the arrangement, and but for magnetic metals and some other magnets set the film's thinning and inner displacements and each slab's far face, which DFT holds as they are. r²SCAN+rVV10 in our DFT code (PAW, 480 eV, dipole correction) relaxed up to 6 Å on each side of the interface, and the same atoms of each slab alone, for up to three pairs of endings. The values are those of the pair with the highest work of separation less the cost of its two cuts, which is the potential's less what the bare slabs gain in DFT. Band edges are those of the unstrained bulk crystals in HSE06, plus any spin–orbit shift from r²SCAN in VASP, lined up by the atoms' potentials in each slab's middle, and followed to the interface along any field there.", "check_against_measurements": {"summary": "The barriers were compared with published measurements on 249 pairs, whatever face was measured and with a pair's two barriers related by its measured gap, and were 0.45 eV off for electrons and 0.53 for holes (root mean square), with the largest misses on wide gaps. Their differences between two substrates under one metal beat predicting none, though for electrons only narrowly without the gaps of over 5 eV, but those between two metals on one substrate didn't: they were 0.44 eV off against 0.38, though 70% of those measured at 0.2 eV or more had the right sign. The works were compared with those of 62 pairs, mostly from liquid drops on ceramics or glass and then raised by 28% (the median by which the solid metals' calculated surface energies exceed their liquids' measured surface tensions), and were 0.76 J/m² too high on average, most of all on nitrides, SiC and diamond, and their differences were worse than predicting none (1.04 against 0.54 J/m²). The dipole is unchecked. Where two metals' barriers were calculated to differ by 0.65 eV or more, the measured difference was typically a third of that, so a ranking of metals is the calculation's, and may not hold in real contacts. The 25 electron barriers that were calculated at 0.6 eV or less, with 1.5 eV or more for holes, were 0.5 eV too low on average. About a fifth of the library was added after this comparison: most of its magnets, ordered alloys and semimetals, every crystal of over 24 atoms, and those with Pr, Nd or a noble gas. Eleven electron barriers with those metals, seven of them Cr's, were then 0.77 eV off, or 0.43 without Cr on BN, which was 2.2 eV too low. Three more were stopped unfinished.", "properties": {"electron barrier": {"bar": "missed, with an error in a change of substrate of 0.63 eV, against a bar of 0.40 and 1.31 for predicting no change", "least_change_taken_as_resolved": "0.65 eV"}, "hole barrier": {"bar": "missed, with an error in a change of substrate of 0.80 eV, against a bar of 0.40 and 1.71 for predicting no change", "least_change_taken_as_resolved": "0.8 eV"}}, "failed": {"a barrier's change between two metals on one substrate": "an error of 0.44 eV, against a bar of 0.40 and 0.38 for predicting no change", "work of separation": "an error in a change of 1.04 J/m², against a bar of 0.45 and 0.54 for predicting no change"}}, "known_limit": "Against measurements of liquid metals on crystals with a gap, this method's works of separation did worse than predicting no change. They are those of ideal, clean faces, and can be many times the measured ones, above all on diamond, SiC and nitrides.", "warnings": ["Nothing tests how far the two crystals would react in time, or whether this interface could be grown. Other faces, endings or oxygen contents can give very different values."], "caution": "Some of these results are doubtful; see the notes after them.", "substrate": {"formula": "YTaO4", "space_group": "P2/c", "lattice_lengths_A": [5.108, 5.432, 5.293], "face": "(001)", "cells_in_the_ending": 1, "outer_planes_before_relaxing": "O, O at 0.5 Å, YTa at 1.3 Å, O at 2.1 Å (the cut goes through a plane of O₂, and leaves it partly filled, with O)", "on_the_relaxed_bare_face": "each element's outermost atom lies at a depth of 0.0 Å for O, 1.1 Å for Ta and 1.1 Å for Y", "hse06_gap_eV": 5.63, "r2scan_rvv10_gap_without_spin_orbit_coupling_eV": 4.56, "spin_orbit_coupling_included": true, "bare_ionisation_energy_eV": 8.63, "bare_electron_affinity_eV": 3.0}, "film": {"formula": "La", "space_group": "P6_3/mmc", "lattice_lengths_A": [3.75, 3.75, 11.956], "face": "(0001)", "cells_in_the_ending": 1, "outer_planes_before_relaxing": "La, La at 3.0 Å", "note": "The lattice lengths are the unstrained crystal's, and the bare levels the strained film's.", "bare_work_function_eV": 3.37}, "fit": "9 cells of La(0001) on 4 of YTaO₄(001), with [2-1-10] along [010], in 111.0 Å² and 204 atoms; the film is strained by +4.9% and −3.4% in the plane and −0.9% along its normal", "values": {"electron_barrier_eV": 0.63, "hole_barrier_eV": 5.01, "work_of_separation_J_per_m2": 1.45, "shortest_distance_across_A": 2.32, "interface_dipole_eV": -0.25}, "standard_errors": {}, "definitions": {"electron_barrier_eV": "The substrate's conduction edge less the Fermi level.", "hole_barrier_eV": "The Fermi level less the substrate's valence edge.", "work_of_separation_J_per_m2": "The energy to part the interface into two relaxed slabs, with the film still strained.", "shortest_distance_across_A": "The shortest distance between an atom of the substrate and one of the film.", "interface_dipole_eV": "How far joining raises the film's levels against the substrate's, from where a common vacuum level puts them."}, "search": ["the learned potential PET-MAD, with D3's dispersion, relaxed 32 placings, and has a work of separation of 1.53 J/m² for this one", "YTaO₄ ends, before relaxing and in one cell of its face, in O, O at 0.5 Å, YTa at 1.3 Å, O at 2.1 Å (the cut goes through a plane of O₂, and leaves it partly filled, with O)", "La ends, before relaxing and in one cell of its face, in La, La at 3.0 Å"], "other_endings": [], "bonding": "shortest distance across 2.32 Å (La–O, the film's atom first); contacts within 1.17 times their covalent radii and 0.7 Å of both atoms' shortest: La–O 14.4 per nm² at 2.32–3.00 Å", "structure": {"cell_A": [[0.0, 10.863, 0.0], [-10.216, -5.432, 0.0], [0.0, 0.0, 43.2]], "symbols": "O O Y Ta O O O O Y Ta O O O O Y Ta O O O O Y Ta O O O O Y Ta O O O O Y Ta O O O O Y Ta O O O O Y Ta O O O O Y Ta O O O O Y Ta O O O O Y Ta O O O O Y Ta O O O O Y Ta O O O O Y Ta O O O O Y Ta O O O O Y Ta O O O O Y Ta O O O O Y Ta O O O O Y Ta O O O O Y Ta O O O O Y Ta O O O O Y Ta O O O O Y Ta O O O O Y Ta O O O O Y Ta O O O O Y Ta O O O O Y Ta O O O O Y Ta O O La La La La La La La La La La La La La La La La La La La La La La La La La La La La La La La La La La La La", "substrate_atoms": 168, "positions_from_the_learned_potential_A": [[-4.91, 2.72, 7.45], [-1.8, 0.32, 7.63], [-3.28, 4.14, 8.54], [-0.7, 1.51, 8.5], [-4.49, 0.37, 9.25], [-2.02, 2.47, 9.59], [-4.66, 2.99, 10.06], [-2.07, 5.03, 10.32], [-3.46, 1.29, 11.14], [-0.89, 3.82, 11.16], [-4.86, 5.04, 11.96], [-2.24, 3.03, 12.37], [-4.97, 2.42, 12.58], [-2.38, 0.44, 13.0], [-3.75, 4.16, 13.79], [-1.2, 1.66, 13.79], [-0.02, 0.44, 14.58], [-2.53, 2.38, 15.06], [-0.17, 3.05, 15.14], [-2.68, 4.99, 15.63], [-4.06, 1.27, 16.42], [-1.5, 3.77, 16.42], [-0.32, 4.99, 17.21], [-2.83, 3.05, 17.69], [-0.47, 2.38, 17.77], [-2.98, 0.44, 18.26], [-4.36, 4.16, 19.05], [-1.8, 1.66, 19.05], [-0.62, 0.44, 19.84], [-3.11, 2.42, 20.32], [-0.73, 3.07, 20.54], [-3.3, 5.0, 20.96], [-4.65, 1.31, 21.65], [-2.1, 3.8, 21.73], [-1.12, 5.17, 22.66], [-3.37, 2.89, 22.89], [-0.91, 2.52, 23.24], [-3.78, 0.66, 24.29], [-4.97, 3.99, 24.16], [-2.19, 1.76, 24.52], [-1.13, 0.28, 25.05], [-3.28, 3.21, 25.56], [-4.91, 8.15, 7.45], [-1.8, 5.75, 7.63], [-3.28, -1.29, 8.54], [-0.7, 6.94, 8.5], [-4.49, 5.81, 9.25], [-2.02, 7.9, 9.59], [-4.66, -2.44, 10.06], [-2.07, -0.4, 10.32], [-3.46, 6.72, 11.14], [-0.89, 9.25, 11.16], [-4.86, -0.39, 11.96], [-2.24, 8.46, 12.37], [-4.97, 7.85, 12.58], [-2.38, 5.88, 13.0], [-3.75, -1.27, 13.79], [-1.2, 7.09, 13.79], [-0.02, 5.88, 14.58], [-2.53, 7.81, 15.06], [-0.17, 8.48, 15.14], [-2.68, -0.44, 15.63], [-4.06, 6.7, 16.42], [-1.5, 9.21, 16.42], [-0.32, 10.42, 17.21], [-2.83, 8.48, 17.69], [-0.47, 7.81, 17.77], [-2.98, 5.88, 18.26], [-4.36, -1.27, 19.05], [-1.8, 7.09, 19.05], [-0.62, 5.88, 19.84], [-3.13, 7.84, 20.33], [-0.75, 8.45, 20.48], [-3.31, -0.43, 21.01], [-4.65, 6.72, 21.67], [-2.11, 9.19, 21.7], [-0.94, -0.42, 22.46], [-3.34, 8.39, 22.99], [-0.93, 7.83, 23.19], [-3.71, 5.78, 23.67], [-4.89, -1.22, 24.25], [-2.16, 6.69, 24.18], [-1.16, 5.51, 25.29], [-2.78, 7.63, 25.69], [-10.01, -2.71, 7.45], [-6.91, 5.75, 7.63], [-8.39, -1.29, 8.54], [-5.81, 6.94, 8.5], [-9.6, -5.06, 9.25], [-7.12, -2.96, 9.59], [-9.77, -2.44, 10.06], [-7.18, -0.4, 10.32], [-8.57, -4.14, 11.14], [-6.0, -1.61, 11.16], [-9.97, -0.39, 11.96], [-7.35, -2.4, 12.37], [-10.08, -3.01, 12.58], [-7.49, 5.88, 13.0], [-8.86, -1.27, 13.79], [-6.31, 7.09, 13.79], [-5.13, 5.88, 14.58], [-7.64, -3.05, 15.06], [-5.28, -2.38, 15.14], [-7.79, -0.44, 15.63], [-9.16, -4.16, 16.42], [-6.61, -1.66, 16.42], [-5.43, -0.44, 17.21], [-7.94, -2.38, 17.69], [-5.58, 7.81, 17.77], [-8.09, 5.88, 18.26], [-9.46, -1.27, 19.05], [-6.91, 7.09, 19.05], [-5.73, 5.88, 19.84], [-8.23, -3.0, 20.29], [-5.84, -2.41, 20.48], [-8.35, -0.4, 20.89], [-9.76, -4.14, 21.67], [-7.19, -1.62, 21.64], [-5.96, -0.44, 22.48], [-8.43, -2.51, 22.83], [-5.99, -3.03, 23.23], [-8.72, 5.84, 23.61], [-9.8, -1.35, 24.27], [-7.31, 6.89, 24.25], [-6.33, 5.77, 25.44], [-8.0, -2.65, 25.4], [-10.01, 2.72, 7.45], [-6.91, 0.32, 7.63], [-8.39, 4.14, 8.54], [-5.81, 1.51, 8.5], [-9.6, 0.37, 9.25], [-7.12, 2.47, 9.59], [-9.77, 2.99, 10.06], [-7.18, 5.03, 10.32], [-8.57, 1.29, 11.14], [-6.0, 3.82, 11.16], [-9.97, 5.04, 11.96], [-7.35, 3.03, 12.37], [-10.08, 2.42, 12.58], [-7.49, 0.44, 13.0], [-8.86, 4.16, 13.79], [-6.31, 1.66, 13.79], [-5.13, 0.44, 14.58], [-7.64, 2.38, 15.06], [-5.28, 3.05, 15.14], [-7.79, 4.99, 15.63], [-9.16, 1.27, 16.42], [-6.61, 3.77, 16.42], [-5.43, 4.99, 17.21], [-7.94, 3.05, 17.69], [-5.58, 2.38, 17.77], [-8.09, 0.44, 18.26], [-9.46, 4.16, 19.05], [-6.91, 1.66, 19.05], [-5.73, 0.44, 19.84], [-8.23, 2.43, 20.31], [-5.84, 3.06, 20.48], [-8.39, 5.03, 20.9], [-9.74, 1.29, 21.65], [-7.22, 3.81, 21.65], [-6.18, 5.12, 22.59], [-8.51, 3.0, 22.87], [-6.14, 2.4, 23.06], [-8.74, 0.4, 23.55], [-10.0, 4.14, 24.21], [-7.5, 1.67, 24.32], [-6.49, 0.23, 25.1], [-8.91, 2.45, 25.44], [-6.22, 6.78, 35.75], [-7.21, 4.91, 33.01], [-5.7, 6.19, 30.09], [-7.38, -3.73, 27.66], [-6.22, -0.46, 35.75], [-7.21, -2.34, 33.01], [-5.62, -0.99, 30.07], [-7.48, -0.49, 27.23], [-6.22, 3.16, 35.75], [-7.21, 1.29, 33.01], [-5.57, 2.7, 29.83], [-7.45, 3.66, 27.08], [-2.82, 8.59, 35.75], [-3.8, 6.72, 33.01], [-2.2, 8.09, 30.17], [-3.87, -2.01, 27.74], [-2.82, 1.35, 35.75], [-3.8, -0.53, 33.01], [-2.39, 0.96, 30.04], [-4.74, 1.49, 26.68], [-2.82, 4.97, 35.75], [-3.8, 3.1, 33.01], [-2.23, 4.69, 30.13], [-4.1, 5.53, 27.01], [-9.63, 4.97, 35.75], [-0.4, 8.53, 33.01], [-9.06, 4.44, 29.84], [-0.82, 0.35, 27.4], [-9.63, -2.27, 35.75], [-0.4, 1.29, 33.01], [-9.12, -2.73, 30.04], [-1.42, 3.52, 27.31], [-9.63, 1.35, 35.75], [-0.4, 4.91, 33.01], [-9.0, 0.87, 30.13], [-0.44, 7.16, 27.1]], "relaxed_positions_A": [[-4.91, 2.72, 7.45], [-1.8, 0.32, 7.63], [-3.28, 4.14, 8.54], [-0.7, 1.51, 8.5], [-4.49, 0.37, 9.25], [-2.02, 2.47, 9.59], [-4.66, 2.99, 10.06], [-2.07, 5.03, 10.32], [-3.46, 1.29, 11.14], [-0.89, 3.82, 11.16], [-4.86, 5.04, 11.96], [-2.24, 3.03, 12.37], [-4.97, 2.42, 12.58], [-2.38, 0.44, 13.0], [-3.75, 4.16, 13.79], [-1.2, 1.66, 13.79], [-0.02, 0.44, 14.58], [-2.53, 2.38, 15.06], [-0.17, 3.05, 15.14], [-2.68, 4.99, 15.63], [-4.06, 1.27, 16.42], [-1.5, 3.77, 16.42], [-0.32, 4.99, 17.21], [-2.83, 3.05, 17.69], [-0.47, 2.38, 17.77], [-2.98, 0.44, 18.26], [-4.36, 4.16, 19.05], [-1.8, 1.66, 19.05], [-0.62, 0.44, 19.84], [-3.12, 2.4, 20.29], [-0.75, 3.06, 20.49], [-3.3, 5.0, 20.93], [-4.64, 1.28, 21.73], [-2.11, 3.79, 21.72], [-1.15, 5.18, 22.63], [-3.44, 2.98, 22.82], [-0.97, 2.5, 23.23], [-3.69, 0.49, 23.77], [-4.99, 4.04, 24.23], [-2.29, 1.63, 24.42], [-1.19, 0.18, 25.06], [-3.43, 2.96, 25.38], [-4.91, 8.15, 7.45], [-1.8, 5.75, 7.63], [-3.28, -1.29, 8.54], [-0.7, 6.94, 8.5], [-4.49, 5.81, 9.25], [-2.02, 7.9, 9.59], [-4.66, -2.44, 10.06], [-2.07, -0.4, 10.32], [-3.46, 6.72, 11.14], [-0.89, 9.25, 11.16], [-4.86, -0.39, 11.96], [-2.24, 8.46, 12.37], [-4.97, 7.85, 12.58], [-2.38, 5.88, 13.0], [-3.75, -1.27, 13.79], [-1.2, 7.09, 13.79], [-0.02, 5.88, 14.58], [-2.53, 7.81, 15.06], [-0.17, 8.48, 15.14], [-2.68, -0.44, 15.63], [-4.06, 6.7, 16.42], [-1.5, 9.21, 16.42], [-0.32, 10.42, 17.21], [-2.83, 8.48, 17.69], [-0.47, 7.81, 17.77], [-2.98, 5.88, 18.26], [-4.36, -1.27, 19.05], [-1.8, 7.09, 19.05], [-0.62, 5.88, 19.84], [-3.16, 7.82, 20.29], [-0.79, 8.47, 20.41], [-3.33, -0.44, 20.92], [-4.64, 6.72, 21.69], [-2.15, 9.18, 21.66], [-1.0, -0.4, 22.4], [-3.4, 8.39, 22.91], [-0.96, 7.82, 23.07], [-3.76, 5.87, 23.73], [-4.95, -1.24, 24.26], [-2.11, 6.65, 24.15], [-1.17, 5.41, 25.26], [-2.38, 7.78, 25.6], [-10.01, -2.71, 7.45], [-6.91, 5.75, 7.63], [-8.39, -1.29, 8.54], [-5.81, 6.94, 8.5], [-9.6, -5.06, 9.25], [-7.12, -2.96, 9.59], [-9.77, -2.44, 10.06], [-7.18, -0.4, 10.32], [-8.57, -4.14, 11.14], [-6.0, -1.61, 11.16], [-9.97, -0.39, 11.96], [-7.35, -2.4, 12.37], [-10.08, -3.01, 12.58], [-7.49, 5.88, 13.0], [-8.86, -1.27, 13.79], [-6.31, 7.09, 13.79], [-5.13, 5.88, 14.58], [-7.64, -3.05, 15.06], [-5.28, -2.38, 15.14], [-7.79, -0.44, 15.63], [-9.16, -4.16, 16.42], [-6.61, -1.66, 16.42], [-5.43, -0.44, 17.21], [-7.94, -2.38, 17.69], [-5.58, 7.81, 17.77], [-8.09, 5.88, 18.26], [-9.46, -1.27, 19.05], [-6.91, 7.09, 19.05], [-5.73, 5.88, 19.84], [-8.25, -3.03, 20.26], [-5.87, -2.4, 20.42], [-8.39, -0.43, 20.88], [-9.78, -4.14, 21.68], [-7.21, -1.65, 21.64], [-6.05, -0.43, 22.47], [-8.51, -2.51, 22.78], [-6.06, -3.01, 23.1], [-8.78, 5.81, 23.57], [-9.76, -1.43, 24.39], [-7.32, 6.82, 24.16], [-6.44, 5.67, 25.38], [-8.06, -2.78, 25.31], [-10.01, 2.72, 7.45], [-6.91, 0.32, 7.63], [-8.39, 4.14, 8.54], [-5.81, 1.51, 8.5], [-9.6, 0.37, 9.25], [-7.12, 2.47, 9.59], [-9.77, 2.99, 10.06], [-7.18, 5.03, 10.32], [-8.57, 1.29, 11.14], [-6.0, 3.82, 11.16], [-9.97, 5.04, 11.96], [-7.35, 3.03, 12.37], [-10.08, 2.42, 12.58], [-7.49, 0.44, 13.0], [-8.86, 4.16, 13.79], [-6.31, 1.66, 13.79], [-5.13, 0.44, 14.58], [-7.64, 2.38, 15.06], [-5.28, 3.05, 15.14], [-7.79, 4.99, 15.63], [-9.16, 1.27, 16.42], [-6.61, 3.77, 16.42], [-5.43, 4.99, 17.21], [-7.94, 3.05, 17.69], [-5.58, 2.38, 17.77], [-8.09, 0.44, 18.26], [-9.46, 4.16, 19.05], [-6.91, 1.66, 19.05], [-5.73, 0.44, 19.84], [-8.24, 2.4, 20.29], [-5.87, 3.07, 20.46], [-8.4, 5.01, 20.89], [-9.72, 1.26, 21.69], [-7.23, 3.79, 21.68], [-6.23, 5.15, 22.6], [-8.55, 2.98, 22.83], [-6.17, 2.43, 23.12], [-8.8, 0.41, 23.64], [-10.11, 4.13, 24.16], [-7.54, 1.67, 24.42], [-6.35, 0.31, 25.11], [-8.95, 2.73, 25.4], [-6.48, 9.07, 35.96], [-7.46, 7.2, 33.23], [-5.59, 7.29, 30.3], [-7.23, -3.23, 27.52], [-6.48, 1.83, 35.96], [-7.46, -0.05, 33.23], [-5.44, -0.05, 30.32], [-7.42, 0.01, 27.41], [-6.48, 5.45, 35.96], [-7.46, 3.57, 33.23], [-5.37, 3.67, 30.14], [-7.49, 3.87, 27.05], [-3.07, 10.88, 35.96], [-4.06, 9.01, 33.23], [-1.88, 8.99, 30.27], [-3.64, -1.87, 27.65], [-3.07, 3.64, 35.96], [-4.06, 1.76, 33.23], [-2.19, 1.77, 30.34], [-4.91, 1.7, 26.86], [-3.07, 7.26, 35.96], [-4.06, 5.39, 33.23], [-2.17, 5.58, 30.16], [-4.28, 6.15, 27.11], [-9.88, 7.26, 35.96], [-0.65, 10.82, 33.23], [-8.8, 5.41, 30.18], [-0.87, 0.61, 27.31], [-9.88, 0.02, 35.96], [-0.65, 3.57, 33.23], [-9.18, -1.8, 30.14], [-1.8, 3.69, 27.2], [-9.88, 3.64, 35.96], [-0.65, 7.2, 33.23], [-8.7, 1.82, 30.29], [-0.25, 6.99, 27.04]], "largest_force_eV_per_A": 0.077}, "notes_on_the_results": {"warnings": ["YTaO₄'s bare levels, and so the dipole, are those of its partly filled plane, and may be far from a real surface's. So may the line-up, where the crystals hardly bond.", "The joined cell has rearranged, moving an atom of O in YTaO₄ by 1.4 Å, and another search could end elsewhere."]}, "run_times": ["structure search with the learned potential PET-MAD and D3 (204 atoms): 823 s on 16 vCPUs (AMD EPYC).", "r²SCAN+rVV10 potentials and edges of a bulk crystal in our DFT code (12 atoms): 4 s on 16 vCPUs (AMD EPYC).", "HSE06 band edges of a bulk crystal in our DFT code (12 atoms): 12 s on 16 vCPUs (AMD EPYC).", "r²SCAN+rVV10 relaxation of a slab in our DFT code, 4 runs (168 to 204 atoms): 118 to 2,401 s each on 16 vCPUs (AMD EPYC, Intel Xeon).", "r²SCAN+rVV10 single point of a slab in our DFT code (204 atoms): 960 s on 60 vCPUs (AMD EPYC).", "r²SCAN+rVV10 single point of a slab in our DFT code (168 atoms): 279 s on 16 vCPUs (AMD EPYC).", "r²SCAN+rVV10 relaxation of a slab in our DFT code (36 atoms): 290 s on 16 vCPUs (AMD EPYC).", "r²SCAN+rVV10 single point of a slab in our DFT code (36 atoms): 148 s on 16 vCPUs (AMD EPYC)."]}